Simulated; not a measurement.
{"formula": "GaSiS3", "space_group": "P-31m", "property": "phonon spectrum", "method": {"name": "harmonic phonons by finite displacements in r²SCAN+rVV10", "program": "The DFT code for the forces and phonopy 4.13 for the interpolation, with our own scripts for the force constants and sums", "known_error": "In our tests of r²SCAN on insulators without moments, the highest optical frequency at Γ, without any longitudinal shift, was typically 1.3% from the measured one (91 crystals) and the entropy at 298 K 1.2% (62), with nine in ten within about 6 and 4%, but one soft polar mode was 30% too low."}, "notes": ["The force constants are from frozen waves at 4 distinct wavevectors, on a superlattice that is at least 11 Å across.", "The LO–TO splitting is from Born charges and ε∞ found by perturbation theory with r²SCAN.", "The sums over the modes are given whether or not the crystal survives to each temperature, and leave out anharmonicity and thermal expansion.", "An instability between the calculated wavevectors could be missed, as could a weak one to a uniform strain.", "The Debye temperature is that of a Debye spectrum with the same mean frequency, and can lie far from the usual one, which rests on the sound waves.", "The dispersion's lines are in the reciprocal axes of the conventional cell, and run from Γ up to the wave that doubles the primitive cell. A point with * is interpolated, which is least sure for the lowest branches, and can make a real mode imaginary. At ζ = 0 the longitudinal modes have their shift for that direction.", "The remaining notes are on the crystal's structure and ground state.", "The gap in r²SCAN+rVV10 is typically 20 to 30% too narrow, by our tests."], "caution": "Some of these results are doubtful; see the notes after them.", "values": {"has_imaginary_modes": false, "highest_frequency_cm-1": 596, "optical_frequencies_at_gamma_cm-1": [79, 117, 117, 148, 148, 151, 168, 168, 192, 192, 223, 223, 233, 250, 262, 262, 267, 276, 276, 300, 372, 414, 518, 518, 528, 528, 591], "frequencies_at_zone_boundary_cm-1": {"A": [20, 20, 55, 80, 112, 112, 152, 152, 159, 169, 169, 191, 191, 219, 219, 238, 248, 259, 259, 262, 279, 279, 320, 369, 421, 517, 517, 529, 529, 589], "M": [66, 67, 93, 108, 124, 127, 163, 171, 173, 173, 183, 209, 209, 210, 219, 225, 232, 246, 250, 261, 274, 278, 279, 372, 409, 520, 525, 544, 559, 596], "L": [70, 71, 95, 107, 125, 131, 157, 168, 173, 179, 183, 206, 208, 214, 219, 225, 232, 246, 248, 253, 272, 278, 289, 370, 410, 523, 524, 543, 554, 595]}, "dispersion_cm-1": {"(ζ, 0, 0)": {"ζ = 0": [0, 0, 0, 79, 117, 117, 148, 151, 168, 168, 173, 192, 223, 223, 224, 233, 250, 262, 267, 274, 276, 276, 300, 372, 414, 518, 518, 528, 560, 591], "ζ = 1/4*": [25, 65, 77, 97, 128, 130, 140, 158, 166, 182, 186, 201, 203, 212, 224, 229, 237, 251, 259, 262, 280, 283, 290, 373, 411, 519, 522, 536, 559, 594], "ζ = 1/2": [66, 67, 93, 108, 124, 127, 163, 171, 173, 173, 183, 209, 209, 210, 219, 225, 232, 246, 250, 261, 274, 278, 279, 372, 409, 520, 525, 544, 559, 596]}, "(ζ, ζ, 0)": {"ζ = 0": [0, 0, 0, 79, 117, 117, 148, 151, 168, 168, 173, 192, 223, 223, 224, 233, 250, 262, 267, 274, 276, 276, 300, 372, 414, 518, 518, 528, 560, 591], "ζ = 1/3*": [74, 74, 87, 115, 115, 116, 166, 166, 176, 182, 182, 188, 214, 218, 218, 222, 222, 254, 267, 267, 270, 270, 278, 371, 409, 522, 522, 553, 553, 596], "ζ = 1/2": [66, 67, 93, 108, 124, 127, 163, 171, 173, 173, 183, 209, 209, 210, 219, 225, 232, 246, 250, 261, 274, 278, 279, 372, 409, 520, 525, 544, 559, 596]}, "(0, 0, ζ)": {"ζ = 0": [0, 0, 0, 79, 117, 117, 148, 148, 151, 168, 168, 192, 192, 223, 223, 233, 250, 262, 262, 267, 276, 276, 317, 372, 417, 518, 518, 528, 528, 591], "ζ = 1/4*": [14, 14, 38, 79, 114, 114, 150, 150, 155, 168, 168, 192, 192, 221, 221, 235, 249, 260, 260, 265, 278, 278, 319, 371, 419, 517, 517, 528, 528, 590], "ζ = 1/2": [20, 20, 55, 80, 112, 112, 152, 152, 159, 169, 169, 191, 191, 219, 219, 238, 248, 259, 259, 262, 279, 279, 320, 369, 421, 517, 517, 529, 529, 589]}}, "density_of_states": {"bin_width_cm-1": 40, "percent_of_modes": [1, 8, 6, 9, 15, 18, 15, 5, 0, 3, 3, 0, 1, 12, 3]}, "mean_frequency_cm-1": 261, "mean_frequency_by_element_cm-1": {"Ga": 136, "Si": 397, "S": 257}, "debye_temperature_of_the_mean_frequency_K": 500, "widest_gap_cm-1": 96, "branch_groups": [{"branches": 23, "range_cm-1": [0, 320], "kinetic_energy_percent": {"S": 64, "Ga": 26, "Si": 10}}, {"branches": 1, "range_cm-1": [369, 373], "kinetic_energy_percent": {"S": 94}}, {"branches": 1, "range_cm-1": [408, 421], "kinetic_energy_percent": {"S": 76, "Si": 22}}, {"branches": 4, "range_cm-1": [517, 560], "kinetic_energy_percent": {"Si": 60, "S": 39}}, {"branches": 1, "range_cm-1": [589, 596], "kinetic_energy_percent": {"Si": 93}}], "zero_point_energy_meV_per_atom": 48.5, "vibrational_free_energy_meV_per_atom": {"50 K": 48, "100 K": 46, "200 K": 33, "298 K": 11, "600 K": -97, "1000 K": -297}, "vibrational_entropy_J_per_K_mol_atoms": {"50 K": 2.0, "100 K": 7.2, "200 K": 17.5, "298 K": 25.5, "600 K": 41.5, "1000 K": 53.9}, "isochoric_heat_capacity_J_per_K_mol_atoms": {"50 K": 4.2, "100 K": 11.2, "200 K": 18.5, "298 K": 21.4, "600 K": 23.9, "1000 K": 24.6}, "isochoric_specific_heat_at_298_K_J_per_g_K": 0.551, "mean_on_site_force_constant_N_per_m": {"Ga": 95, "Si": 317, "S": 150}, "rms_displacement_along_one_axis_at_298_K_Å": {"Ga": 0.118, "Si": 0.097, "S": 0.103}, "rms_displacement_along_one_axis_at_0_K_Å": {"Ga": 0.048, "Si": 0.048, "S": 0.051}, "rms_displacement_by_axis_at_298_K_Å": {"Ga": {"c": 0.153, "perpendicular to c": 0.095}, "Si": {"c": 0.124, "perpendicular to c": 0.081}, "S": {"c": 0.13, "perpendicular to c": 0.087}}}, "structure": {"cell": {"a": 5.981, "c": 6.436}, "sites": [["Ga", "2c", "1/3", "2/3", 0], ["Si", "2e", 0, 0, 0.173], ["S", "6k", 0.3483, 0, 0.2448]], "relaxed_in": "r²SCAN+rVV10", "starting_structure": "a guess, made by putting other elements into a structure that a learned potential had relaxed, and scaling its cell"}, "ground_state": {"method": "r²SCAN+rVV10", "program": "dft", "energy_above_hull_meV_per_atom": 107, "magnetic_order": "none"}, "notes_on_the_results": {"notes": ["The optical frequencies at Γ are without the shift of the longitudinal modes, which takes none above the highest.", "The zone's boundary is listed only where a wave doubles the cell. The softest mode there has 48% of its kinetic energy on S, 38% on Ga and 14% on Si, and moves the atoms mostly perpendicular to c.", "The displacements are rough, since they rest on long waves that slide layers, chains or molecules past one another."]}, "run_times": {"this_property": ["r²SCAN+rVV10 single point (10 atoms, 192 k-points): 11 s on 4 vCPUs (AMD EPYC).", "r²SCAN+rVV10 single point, 30 runs: from 9 s (10 atoms, 192 k-points) to 21 s (20 atoms, 96 k-points) on 16 vCPUs (AMD EPYC), summing to 7.3 min.", "r²SCAN DFPT permittivity and Born charges with their ground state (10 atoms, 81 k-points, further k-points of its own for the field's response): 11 s on 16 vCPUs (AMD EPYC).", "phonopy, phonon spectrum and thermal properties from given force constants (10 atoms): 2 s on 4 vCPUs (AMD EPYC).", "phonopy, phonon density of states from given force constants (10 atoms): 2 s on 4 vCPUs (AMD EPYC).", "phonopy, phonon dispersion from given force constants (10 atoms): 1 s on 4 vCPUs (AMD EPYC).", "Together these used 2.0 vCPU-hours."]}}